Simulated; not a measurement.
{"property": "migration barrier, by several methods", "host": "InP", "host_structure": "zinc-blende", "defect": "interstitial Ti", "charge": 4, "unpaired_electrons": 0, "definition": "The highest point of the lowest path that was found on which the guest can travel without end in at least one direction, counted from the defect's lowest form (a form is a relaxed local minimum), at a fixed charge and spin. As for diffusion in equilibrium, the path needn't pass through that form, though a guest that starts there has to get out of it first. The guest may take a host atom's site while that atom stays beside it (within 3.3 Å for the lowest form, unless the path has a lower one, and about 4.7 Å on the way, or 0.3 Å more in the larger cell). It leaves out the energy to form the defect, and any trapping at others. That path is r²SCAN's, for travel in all three dimensions. A rough first look in r²SCAN tried the charges +4, +3, +2, +1 and 0, and set aside 0, for which it had no lowest form that held its carriers. This one was taken as the lowest of the rest over part of the gap. It needn't be the stable one at a given Fermi level.", "in_every_method": "The structures are r²SCAN's, in fixed supercells on the host's r²SCAN lattice, and the other methods' values are at those. A method shares the doubts of those that it builds on. There is no zero-point, thermal or spin–orbit term, and the two functionals have no added dispersion term. The values are for supercells with no spin polarisation, and a state with opposite moments on two parts of the defect can be lower. A charged cell has a uniform background, and no correction, which would nearly cancel in a barrier.", "check_against_measurements": "The measured barriers were of guests and vacancies, mostly in silicon, all under 2.1 eV, and none of a halogen. RPA+ and CCSD(T) came no nearer than r²SCAN. The search can miss a lower form or path, which no later method would mend, and a measured barrier can include trapping or be along a harder direction.", "methods": [{"method": "r²SCAN", "program": "dft", "how": "Plane-wave PAW DFT, on the host's r²SCAN lattice, with the supercell fixed and all atoms free. Forms were relaxed from many starts and joined by climbing-image elastic bands, in r²SCAN at 420 eV, in 64 sites with 2×2×2 k-points. The search then went on from its low forms and hops in 216 sites with one mean-value k-point. In all it took 67 relaxations and 39 bands in r²SCAN. r²SCAN's barrier is from single points on the deciding structures, at 520 eV with 2×2×2 k-points. Those runs were made earlier, and aren't among the times below.", "known_error": "It missed 20 measured barriers in covalent semiconductors by 0.11 eV on average (at worst 0.75 too low).", "barrier_eV": 2.2}, {"method": "HSE06", "program": "dft", "how": "r²SCAN's value, plus the change from r²SCAN to HSE06 in self-consistent single points, in 64 sites at 520 eV with 2×2×2 k-points.", "known_error": "It missed 20 measured barriers in covalent semiconductors by 0.14 eV on average (at worst 0.76 too low).", "barrier_eV": 2.29}, {"method": "RPA+ on r²SCAN's orbitals", "program": "dft", "how": "r²SCAN's value, plus the change from r²SCAN to exact exchange with random-phase correlation and a local short-range correction, evaluated once on r²SCAN's orbitals. That is for the whole cell of 64 sites at 500 eV, without the cores' correlation, at the one k-point (½, ½, 0).", "known_error": "It missed 19 measured barriers in covalent semiconductors by 0.11 eV on average (at worst 0.78 too low). Another k-point moved its change by up to 0.24 eV in a test with a small gap, and by 0.03 or less in four others.", "barrier_eV": 2.18, "each_run_with_its_scf": ["28.2 minutes on 32 vCPUs, with 20 GiB", "19.4 minutes on 32 vCPUs, with 20 GiB"]}, {"method": "RPA+ on HSE06's orbitals", "program": "dft", "how": "HSE06's value, plus the change from HSE06 to exact exchange with random-phase correlation and a local short-range correction, evaluated once on HSE06's orbitals. That is for the whole cell of 64 sites at 500 eV, without the cores' correlation, at the one k-point (½, ½, 0).", "known_error": "It missed 20 measured barriers in covalent semiconductors by 0.11 eV on average (at worst 0.77 too low). Other k-points moved its change by up to 0.05 eV in five hops in Si and Ge.", "barrier_eV": 2.22, "each_run_with_its_scf": ["27.1 minutes on 32 vCPUs, with 27 GiB", "25.5 minutes on 32 vCPUs, with 27 GiB"]}, {"method": "CCSD(T) embedded in RPA+", "program": "dft", "how": "The value in RPA+ on HSE06's orbitals, plus the change when coupled cluster with singles, doubles and perturbative triples replaces it for 40 electrons on and around 1 Ti and 4 P, in the same cell and at the same k-point. It keeps about 8 to 11 virtual natural orbitals for each occupied one, with an MP2 correction for more. The rest of the crystal stays in RPA+.", "known_error": "It missed 20 measured barriers in covalent semiconductors by 0.11 eV on average (at worst 0.73 too low). A larger region or more virtual orbitals moved it by up to 0.03 eV in five simple closed-shell hops.", "barrier_eV": 2.33, "each_run_with_its_scf_and_rpa": ["48.2 minutes on 32 vCPUs, with 40 GiB", "53.9 minutes on 32 vCPUs, with 40 GiB"]}], "warnings_in_those_runs": {"correlation_precision": "With these settings, the correlated method runs partly below double precision."}, "structures": {"about": "r²SCAN's places in the smaller cell, in Å, of the atoms near the change, at the minimum and then at the saddle, where like atoms are paired by nearness. The saddle needn't lie beside the minimum, so the arrows needn't show a single hop, and an atom's periodic image may be nearer to the guest than the place that is shown. A star marks CCSD(T)'s region.", "unit_cell_ang": [[5.907, 0.0, 0.0], [0.0, 5.907, 0.0], [0.0, 0.0, 5.907]], "supercell_ang": [[0.0, 0.0, 11.814], [11.814, 0.0, 0.0], [0.0, 11.814, 0.0]], "atoms": ["Ti* 0.00 0.00 0.00 → 0.73 -0.73 0.74", "P* 1.40 1.40 1.40 → 1.46 1.39 1.46", "P* -1.40 -1.39 1.40 → -1.39 -1.45 1.46", "P* 1.40 -1.40 -1.40 → 1.46 -1.45 -1.39", "P* -1.40 1.40 -1.40 → -1.49 1.50 -1.49", "In 3.16 0.00 0.00 → 3.35 0.09 -0.09", "In 0.00 0.00 3.16 → -0.09 0.09 3.35", "In 0.00 -3.16 0.00 → -0.09 -3.35 -0.09", "In 0.00 0.00 -3.16 → -0.05 0.06 -3.00", "In -3.16 0.00 0.00 → -3.01 0.06 -0.05", "In 0.00 3.16 0.00 → -0.05 3.01 -0.05"]}, "run_times": ["r²SCAN single point, in the DFT code, 2 runs (65 atoms): 24 to 25 s each on 16 vCPUs (AMD EPYC).", "HSE06 single point, in the DFT code, 2 runs (65 atoms): 147 to 174 s each on 16 vCPUs (AMD EPYC).", "RPA+ single point on r²SCAN's orbitals, in the DFT code, 2 runs (65 atoms): 1,167 to 1,691 s each on 32 vCPUs (AMD EPYC, Intel Xeon).", "RPA+ single point on HSE06's orbitals, in the DFT code, 2 runs (65 atoms): 1,533 to 1,624 s each on 32 vCPUs (AMD EPYC).", "CCSD(T) within RPA+ single point on HSE06's orbitals, in the DFT code, 2 runs (65 atoms): 2,893 to 3,235 s each on 32 vCPUs (AMD EPYC)."]}